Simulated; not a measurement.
{"material": "P6/mmm YCu₅(10-10) on Amm2 SrNb₆O₁₆(010)", "family": "metals on semiconductors and insulators", "design": {"substrate": "SrNb6O16", "film": "YCu5", "fit": 1}, "method": "One abrupt interface between two stoichiometric slabs in vacuum, at 0 K, with the film strained to the substrate. Indices are on the axes of each space group's standard setting. Each crystal was relaxed beforehand in r²SCAN+rVV10 in VASP. The learned potential PET-MAD ranked its faces and endings, and with D3 chose the arrangement, and but for magnetic metals and some other magnets set the film's thinning and inner displacements and each slab's far face, which DFT holds as they are. r²SCAN+rVV10 in our DFT code (PAW, 480 eV, dipole correction) relaxed up to 6 Å on each side of the interface, and the same atoms of each slab alone, for up to three pairs of endings. The values are those of the pair with the highest work of separation less the cost of its two cuts, which is the potential's less what the bare slabs gain in DFT. Band edges are those of the unstrained bulk crystals in HSE06, plus any spin–orbit shift from r²SCAN in VASP, lined up by the atoms' potentials in each slab's middle, and followed to the interface along any field there.", "check_against_measurements": {"summary": "The barriers were compared with published measurements on 249 pairs, whatever face was measured and with a pair's two barriers related by its measured gap, and were 0.45 eV off for electrons and 0.53 for holes (root mean square), with the largest misses on wide gaps. Their differences between two substrates under one metal beat predicting none, though for electrons only narrowly without the gaps of over 5 eV, but those between two metals on one substrate didn't: they were 0.44 eV off against 0.38, though 70% of those measured at 0.2 eV or more had the right sign. The works were compared with those of 62 pairs, mostly from liquid drops on ceramics or glass and then raised by 28% (the median by which the solid metals' calculated surface energies exceed their liquids' measured surface tensions), and were 0.76 J/m² too high on average, most of all on nitrides, SiC and diamond, and their differences were worse than predicting none (1.04 against 0.54 J/m²). The dipole is unchecked. Where two metals' barriers were calculated to differ by 0.65 eV or more, the measured difference was typically a third of that, so a ranking of metals is the calculation's, and may not hold in real contacts. The 25 electron barriers that were calculated at 0.6 eV or less, with 1.5 eV or more for holes, were 0.5 eV too low on average. About a fifth of the library was added after this comparison: most of its magnets, ordered alloys and semimetals, every crystal of over 24 atoms, and those with Pr, Nd or a noble gas. Eleven electron barriers with those metals, seven of them Cr's, were then 0.77 eV off, or 0.43 without Cr on BN, which was 2.2 eV too low. Three more were stopped unfinished.", "properties": {"electron barrier": {"bar": "missed, with an error in a change of substrate of 0.63 eV, against a bar of 0.40 and 1.31 for predicting no change", "least_change_taken_as_resolved": "0.65 eV"}, "hole barrier": {"bar": "missed, with an error in a change of substrate of 0.80 eV, against a bar of 0.40 and 1.71 for predicting no change", "least_change_taken_as_resolved": "0.8 eV"}}, "failed": {"a barrier's change between two metals on one substrate": "an error of 0.44 eV, against a bar of 0.40 and 0.38 for predicting no change", "work of separation": "an error in a change of 1.04 J/m², against a bar of 0.45 and 0.54 for predicting no change"}}, "known_limit": "Against measurements of liquid metals on crystals with a gap, this method's works of separation did worse than predicting no change. They are those of ideal, clean faces, and can be many times the measured ones, above all on diamond, SiC and nitrides.", "warnings": ["Nothing tests how far the two crystals would react in time, or whether this interface could be grown. Other faces, endings or oxygen contents can give very different values."], "caution": "Some of these results are doubtful; see the notes after them.", "substrate": {"formula": "SrNb6O16", "space_group": "Amm2", "lattice_lengths_A": [3.858, 10.317, 14.805], "face": "(010)", "cells_in_the_ending": 1, "outer_planes_before_relaxing": "O₂, Nb₂O₃ at 0.6 Å, Nb₂O₃ at 1.9 Å, O₃ at 2.5 Å (the cut goes through a plane of O₃, and leaves it partly filled, with O₂)", "on_the_relaxed_bare_face": "each element's outermost atom lies at a depth of 0.0 Å for O, 0.8 Å for Nb and 4.2 Å for Sr", "hse06_gap_eV": 3.14, "r2scan_rvv10_gap_without_spin_orbit_coupling_eV": 2.19, "spin_orbit_coupling_included": true, "bare_ionisation_energy_eV": 8.37, "bare_electron_affinity_eV": 5.23}, "film": {"formula": "YCu5", "space_group": "P6/mmm", "lattice_lengths_A": [4.995, 4.995, 4.01], "face": "(10-10)", "cells_in_the_ending": 1, "outer_planes_before_relaxing": "YCu, Cu at 1.4 Å, Cu₂ at 2.2 Å, Cu at 2.9 Å", "on_the_relaxed_bare_face": "each element's outermost atom lies at a depth of 0.0 Å for Y and 0.0 Å for Cu", "note": "The lattice lengths are the unstrained crystal's, and the bare levels the strained film's.", "bare_work_function_eV": 3.44}, "fit": "3 cells of YCu₅(10-10) on 1 of SrNb₆O₁₆(010), with [0001] along [100], in 57.1 Å² and 146 atoms; the film is strained by −1.2% and −3.8% in the plane and +2.9% along its normal", "values": {"electron_barrier_eV": 0.01, "hole_barrier_eV": 3.13, "work_of_separation_J_per_m2": 2.79, "shortest_distance_across_A": 2.07, "interface_dipole_eV": -1.8}, "standard_errors": {"electron_barrier_eV": 0.2, "hole_barrier_eV": 0.2, "interface_dipole_eV": 0.2}, "definitions": {"electron_barrier_eV": "The substrate's conduction edge less the Fermi level.", "hole_barrier_eV": "The Fermi level less the substrate's valence edge.", "work_of_separation_J_per_m2": "The energy to part the interface into two relaxed slabs, with the film still strained.", "shortest_distance_across_A": "The shortest distance between an atom of the substrate and one of the film.", "interface_dipole_eV": "How far joining raises the film's levels against the substrate's, from where a common vacuum level puts them.", "standard_errors": "Rough allowances for tied endings, a field in a slab, charge in r²SCAN's bands or a semimetal's gap on the k-mesh. They aren't statistical, and leave out the method's own error."}, "search": ["the learned potential PET-MAD, with D3's dispersion, relaxed 32 placings of 4 pairs of endings, and has a work of separation of 2.96 J/m² for this one", "SrNb₆O₁₆ ends, before relaxing and in one cell of its face, in O₂, Nb₂O₃ at 0.6 Å, Nb₂O₃ at 1.9 Å, O₃ at 2.5 Å (the cut goes through a plane of O₃, and leaves it partly filled, with O₂)", "YCu₅ ends, before relaxing and in one cell of its face, in YCu, Cu at 1.4 Å, Cu₂ at 2.2 Å, Cu at 2.9 Å"], "other_endings": ["in the same DFT with SrNb₆O₁₆ ending in O, SrNb₂O₄ at 1.3 Å, O₃ at 2.7 Å (the cut goes through a plane of O₃, and leaves it partly filled, with O), which ranks 0.85 J/m² behind: electron barrier −0.10 eV, hole barrier 3.25 eV, dipole −0.90 eV and work of separation 1.96 J/m², with a bare ionisation energy of 7.58 eV for SrNb₆O₁₆ and Cu–O nearest across (its joined cell's furthest atom, of Sr, moved 0.87 Å; less sure, for charge in r²SCAN's own bands and a negative barrier)"], "bonding": "shortest distance across 2.07 Å (Cu–O, the film's atom first); contacts within 1.17 times their covalent radii and 0.7 Å of both atoms' shortest: Cu–O 1.8 per nm² at 2.07 Å, Y–O 17.5 per nm² at 2.19–2.59 Å, Cu–Nb 3.5 per nm² at 2.47–2.48 Å", "structure": {"cell_A": [[3.858, 0.0, 0.0], [0.0, 14.805, 0.0], [0.0, 0.0, 48.0]], "symbols": "O Sr Nb Nb O O O O O O O O Nb Nb O O O O Nb Nb O O O O Sr Nb Nb O O O O O O O O Nb Nb O O O O Nb Nb O O O O Sr Nb Nb O O O O O O O O Nb Nb O O O O Nb Nb O O O O Sr Nb Nb O O O O O O O O Nb Nb O O O O Nb Nb O O O Cu Cu Cu Cu Y Cu Cu Cu Cu Cu Y Cu Cu Cu Cu Cu Y Cu Cu Cu Cu Cu Y Cu Cu Cu Cu Cu Y Cu Cu Cu Cu Cu Y Cu Cu Cu Cu Cu Y Cu Cu Cu Cu Cu Y Cu Cu Cu Cu Cu Y Cu", "substrate_atoms": 92, "positions_from_the_learned_potential_A": [[1.88, 4.42, 7.22], [3.81, 14.71, 9.1], [1.95, 2.94, 8.29], [1.77, 5.99, 8.59], [3.84, 2.37, 7.93], [3.8, 5.82, 8.42], [1.9, 7.83, 8.39], [1.89, 13.29, 8.73], [1.93, 4.09, 9.73], [1.89, 1.36, 9.62], [1.92, 10.43, 9.72], [3.83, 12.46, 10.39], [1.87, 12.25, 10.24], [2.07, 8.61, 10.22], [0.02, 8.45, 10.34], [1.9, 6.43, 10.51], [1.91, 14.03, 11.5], [3.81, 1.2, 11.4], [1.78, 1.2, 11.61], [2.03, 4.88, 11.78], [0.01, 5.12, 11.84], [1.94, 3.05, 12.17], [1.92, 8.69, 12.19], [1.92, 11.68, 12.3], [0.0, 7.4, 13.54], [1.93, 10.23, 13.54], [1.93, 13.39, 13.54], [0.0, 10.0, 13.54], [0.0, 13.27, 13.54], [1.93, 0.62, 13.54], [1.93, 5.73, 13.54], [1.93, 11.66, 14.83], [1.93, 8.65, 14.85], [1.93, 3.18, 15.05], [0.0, 5.34, 15.31], [1.93, 5.0, 15.41], [1.93, 1.25, 15.46], [0.0, 1.27, 15.47], [1.93, 13.99, 15.53], [1.93, 6.59, 16.71], [0.0, 8.67, 16.77], [1.93, 8.65, 16.78], [1.93, 12.4, 16.82], [0.0, 12.74, 16.93], [1.93, 10.58, 17.18], [1.93, 1.25, 17.38], [1.93, 4.26, 17.41], [0.0, 14.8, 18.7], [1.93, 2.82, 18.7], [1.93, 5.99, 18.7], [0.0, 2.59, 18.7], [0.0, 5.86, 18.7], [1.93, 8.02, 18.7], [1.93, 13.13, 18.7], [1.93, 4.26, 19.98], [1.93, 1.25, 20.01], [1.93, 10.58, 20.21], [0.0, 12.74, 20.47], [1.93, 12.4, 20.57], [1.93, 8.65, 20.62], [0.0, 8.67, 20.62], [1.93, 6.59, 20.68], [1.93, 13.99, 21.87], [0.0, 1.27, 21.93], [1.93, 1.25, 21.93], [1.93, 5.0, 21.98], [0.0, 5.34, 22.09], [1.93, 3.18, 22.39], [1.93, 8.63, 22.57], [1.93, 11.67, 22.59], [0.0, 7.44, 23.69], [1.95, 10.2, 23.85], [1.92, 13.39, 23.82], [0.0, 9.97, 23.95], [3.86, 13.39, 23.94], [1.93, 0.7, 23.98], [1.93, 5.72, 23.96], [1.92, 11.68, 25.09], [1.93, 8.46, 25.14], [1.93, 3.19, 25.53], [0.0, 5.27, 26.07], [1.93, 5.06, 25.73], [1.94, 1.31, 25.85], [0.01, 1.15, 26.28], [1.93, 14.02, 25.94], [1.94, 6.43, 27.25], [0.01, 8.48, 27.17], [1.94, 8.58, 27.04], [1.96, 12.48, 27.02], [0.02, 12.04, 27.1], [1.95, 10.43, 27.72], [1.94, 1.59, 27.92], [0.01, 0.95, 40.78], [1.94, 14.56, 40.03], [1.94, 12.01, 40.03], [0.01, 13.28, 39.52], [0.01, 0.95, 37.98], [1.94, 13.29, 37.93], [0.02, 13.28, 36.45], [1.94, 12.05, 35.75], [1.94, 14.52, 35.75], [0.02, 10.82, 35.02], [0.01, 13.34, 33.51], [1.95, 1.02, 33.51], [0.02, 1.02, 31.89], [1.95, 14.58, 31.38], [1.95, 12.06, 31.4], [0.02, 13.32, 30.65], [0.01, 0.92, 28.69], [1.94, 13.29, 29.33], [0.01, 10.82, 40.78], [1.94, 9.62, 40.03], [1.94, 7.08, 40.03], [0.01, 8.35, 39.52], [0.01, 10.82, 37.98], [1.94, 8.35, 37.93], [0.02, 8.35, 36.45], [1.94, 7.12, 35.75], [1.94, 9.58, 35.75], [0.02, 5.88, 35.02], [0.01, 8.34, 33.61], [1.94, 10.87, 33.6], [0.02, 10.84, 32.09], [1.94, 9.59, 31.52], [1.95, 7.12, 31.64], [0.02, 8.29, 30.82], [0.02, 10.66, 28.96], [1.95, 8.19, 29.59], [0.01, 5.88, 40.78], [1.94, 4.69, 40.03], [1.94, 2.14, 40.03], [0.01, 3.41, 39.52], [0.01, 5.88, 37.98], [1.94, 3.42, 37.93], [0.02, 3.41, 36.45], [1.94, 2.18, 35.75], [1.94, 4.65, 35.75], [0.02, 0.95, 35.02], [0.02, 3.4, 33.46], [1.94, 5.74, 33.55], [0.02, 5.82, 31.97], [1.94, 4.78, 30.98], [1.95, 2.3, 31.28], [0.01, 3.5, 30.4], [0.0, 6.15, 28.42], [1.94, 3.43, 28.92]], "relaxed_positions_A": [[1.88, 4.42, 7.22], [3.81, 14.71, 9.1], [1.95, 2.94, 8.29], [1.77, 5.99, 8.59], [3.84, 2.37, 7.93], [3.8, 5.82, 8.42], [1.9, 7.83, 8.39], [1.89, 13.29, 8.73], [1.93, 4.09, 9.73], [1.89, 1.36, 9.62], [1.92, 10.43, 9.72], [3.83, 12.46, 10.39], [1.87, 12.25, 10.24], [2.07, 8.61, 10.22], [0.02, 8.45, 10.34], [1.9, 6.43, 10.51], [1.91, 14.03, 11.5], [3.81, 1.2, 11.4], [1.78, 1.2, 11.61], [2.03, 4.88, 11.78], [0.01, 5.12, 11.84], [1.94, 3.05, 12.17], [1.92, 8.69, 12.19], [1.92, 11.68, 12.3], [0.0, 7.4, 13.54], [1.93, 10.23, 13.54], [1.93, 13.39, 13.54], [0.0, 10.0, 13.54], [0.0, 13.27, 13.54], [1.93, 0.62, 13.54], [1.93, 5.73, 13.54], [1.93, 11.66, 14.83], [1.93, 8.65, 14.85], [1.93, 3.18, 15.05], [0.0, 5.34, 15.31], [1.93, 5.0, 15.41], [1.93, 1.25, 15.46], [0.0, 1.27, 15.47], [1.93, 13.99, 15.53], [1.93, 6.59, 16.71], [0.0, 8.67, 16.77], [1.93, 8.65, 16.78], [1.93, 12.4, 16.82], [0.0, 12.74, 16.93], [1.93, 10.58, 17.18], [1.93, 1.25, 17.38], [1.93, 4.26, 17.41], [0.0, 14.8, 18.7], [1.93, 2.82, 18.7], [1.93, 5.99, 18.7], [0.0, 2.59, 18.7], [0.0, 5.86, 18.7], [1.93, 8.02, 18.7], [1.93, 13.13, 18.7], [1.93, 4.26, 19.98], [1.93, 1.25, 20.01], [1.93, 10.58, 20.21], [0.0, 12.74, 20.47], [1.93, 12.4, 20.57], [1.93, 8.65, 20.62], [0.0, 8.67, 20.62], [1.93, 6.59, 20.68], [1.93, 13.99, 21.87], [0.0, 1.27, 21.93], [1.93, 1.25, 21.93], [1.93, 5.0, 21.98], [0.0, 5.34, 22.09], [1.93, 3.17, 22.36], [1.93, 8.52, 22.53], [1.91, 11.71, 22.55], [0.0, 7.44, 23.79], [1.94, 10.14, 23.83], [1.8, 13.34, 23.8], [0.0, 9.99, 23.68], [3.84, 13.37, 23.91], [1.92, 0.66, 23.93], [1.93, 5.7, 23.94], [1.92, 11.62, 25.04], [1.93, 8.66, 25.13], [1.94, 3.04, 25.47], [0.0, 5.05, 26.03], [1.93, 4.91, 25.68], [1.95, 1.17, 25.86], [0.01, 1.06, 26.28], [1.93, 13.92, 25.89], [1.93, 6.15, 27.24], [0.01, 7.94, 26.99], [1.93, 8.37, 27.12], [1.95, 12.34, 27.01], [0.01, 11.94, 27.14], [1.94, 10.25, 27.57], [1.94, 1.54, 27.9], [0.0, 0.88, 40.83], [1.93, 14.49, 40.08], [1.94, 11.94, 40.08], [0.0, 13.22, 39.57], [0.0, 0.88, 38.03], [1.94, 13.22, 37.98], [0.01, 13.22, 36.5], [1.94, 11.98, 35.8], [1.94, 14.45, 35.8], [0.01, 10.75, 35.07], [0.01, 13.26, 33.54], [1.94, 0.95, 33.55], [0.01, 0.97, 31.95], [1.94, 14.54, 31.37], [1.94, 11.99, 31.4], [0.01, 13.28, 30.69], [0.01, 0.86, 28.69], [1.94, 13.2, 29.34], [0.0, 10.75, 40.83], [1.93, 9.55, 40.08], [1.94, 7.01, 40.08], [0.0, 8.28, 39.57], [0.0, 10.75, 38.03], [1.94, 8.28, 37.98], [0.01, 8.28, 36.5], [1.94, 7.05, 35.8], [1.94, 9.51, 35.8], [0.01, 5.81, 35.07], [0.01, 8.27, 33.62], [1.94, 10.8, 33.62], [0.01, 10.78, 32.1], [1.94, 9.53, 31.52], [1.94, 7.06, 31.65], [0.01, 8.23, 30.82], [0.01, 10.62, 29.01], [1.94, 8.13, 29.58], [0.0, 5.81, 40.83], [1.93, 4.62, 40.08], [1.94, 2.07, 40.08], [0.0, 3.35, 39.57], [0.0, 5.81, 38.03], [1.94, 3.35, 37.98], [0.01, 3.35, 36.5], [1.94, 2.11, 35.8], [1.94, 4.58, 35.8], [0.01, 0.88, 35.07], [0.01, 3.34, 33.5], [1.94, 5.68, 33.58], [0.01, 5.74, 32.01], [1.94, 4.71, 31.01], [1.94, 2.24, 31.3], [0.01, 3.44, 30.42], [0.0, 6.01, 28.43], [1.94, 3.31, 28.98]], "largest_force_eV_per_A": 0.045}, "notes_on_the_results": {"warnings": ["SrNb₆O₁₆'s bare levels, and so the dipole, are those of its partly filled plane, and may be far from a real surface's. So may the line-up, where the crystals hardly bond.", "The Fermi level has reached r²SCAN's own conduction band, whose carriers hold it back, so the barriers are less sure. The edges are read just behind the relaxed atoms."]}, "run_times": ["structure search with the learned potential PET-MAD and D3 (146 atoms): 318 s on 16 vCPUs (Intel Xeon).", "r²SCAN+rVV10 potentials and edges of a bulk crystal in our DFT code (23 atoms): 10 s on 16 vCPUs (AMD EPYC).", "HSE06 band edges of a bulk crystal in our DFT code (23 atoms): 8 s on 60 vCPUs (AMD EPYC).", "r²SCAN+rVV10 relaxation of a slab in our DFT code, 5 runs (54 to 146 atoms): 79 to 1,894 s each on 16 vCPUs (AMD EPYC, Intel Xeon).", "r²SCAN+rVV10 single point of a slab in our DFT code, 5 runs (54 to 146 atoms): 108 to 942 s each on 16 vCPUs (AMD EPYC, Intel Xeon)."]}